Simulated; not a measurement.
{"property": "nucleation of a metal on a surface: a small cluster, flat against heaped", "metal": "Au", "atoms": 3, "substrate": "monolayer 1T-SnS₂", "series": ["Au clusters on monolayer 1T-SnS₂, by the number of atoms", "Clusters of 3 atoms on monolayer 1T-SnS₂, by the metal", "Clusters of 3 Au atoms, by the substrate"], "slab": "It's one free-standing layer. Its cell has 48 atoms.", "method": "Plane-wave PAW DFT, with a dipole correction, a 2×2 k-mesh and 0.03 eV of Gaussian smearing, from which the energies are extrapolated to none. r²SCAN+rVV10 (cutoff 450 eV) chose the structures. PBEsol (420 eV) and rev-vdW-DF2 (420 eV) relaxed those again wherever they give a value, with no wider search. Each of these has its own lattice constant. In the DFT code each final energy had a search for lower electronic states with collinear spins, which doesn't try every magnetic order. There is no spin–orbit, zero-point or thermal term, and no vibrations were calculated. The free atom is in each method's lowest state, which needn't be the real atom's.", "search": "The learned potentials PET-MAD-S v1.6.0 and PET-OMat-S v1.0.0 (with D3) and a third one relaxed 370 random, grown and altered starts, and any that split or came within 4.3 Å of its periodic image was dropped. r²SCAN+rVV10 at 450 eV on a 1×1 k-mesh shifted off Γ began to relax 12 of their low structures, and went on with 8, of which 3 had the full settings. A potential also chose some of the relaxations' steps, but every structure here ends on DFT's own forces (at most 0.06 eV/Å, or 0.08 in the other relaxed methods).", "definitions": "A cluster is heaped if an atom sits on top of others, or stands over 1.2 Å above one and clearly further from the slab, so an upright one counts. Any other is called flat, and can be tilted, puckered or even three-dimensional. Either may be a saddle. One under which a bond of the slab has parted counts apart, as reacted. Reactions, alloying and defects weren't searched for. But for their difference, the energies are of the lower of flat and heaped, and a positive binding is a gain.", "known_errors": "This method missed our own marks against measurements. In r²SCAN+rVV10, dimers' binding on metals had a median error of 47% (0.09 eV; always guessing the measured median gives 34%), too strong in 6 of 14, with the right sign in 10 of 11 changes over 0.1 eV. Lone atoms' binding, nearly all on metals, had a median error of 26% (0.53 eV; always guessing the measured median gives 15%), too strong in 21 of 26, with the right sign in 48 of 62 changes over 0.1 eV. Whether the flat cluster of six is the lower gave the observed wetting in 50 of 59 pairs, and wrongly said 'wets' in 9 and 'does not wet' in 0, while guessing that metals alone are wetted gets 50. No nitride, silica or passivated face was among these. A search of twice the effort from another seed, on 25 random pairs of this sort, ended over 0.1 eV lower for 8 of 129 structures and as much higher for 1 (by at most 1.2 eV, or 11% of that one's binding against free atoms). It found 6 forms that the first hadn't, and missed 3. With a denser mesh (and a metal one layer thicker) or a wider sheet, the binding per atom of 12 clusters of four against free atoms moved by at most 0.09 eV (2%). Heaped less flat moved by at most 0.11 eV (10% of its mean size), but for one case whose new search missed the lowest heap, by 2.0 eV.", "doubts": ["Some of these results are doubtful; see the notes after them."], "energies_eV": {"binding per atom, against lone adatoms": {"r²SCAN+rVV10": 0.83, "PBEsol": 0.61, "rev-vdW-DF2": 0.64}, "binding of the last atom, against a lone adatom": {"r²SCAN+rVV10": 1.56, "PBEsol": 1.34, "rev-vdW-DF2": 1.35}, "energy per atom over the bulk metal": {"r²SCAN+rVV10": 1.46, "PBEsol": 1.24, "rev-vdW-DF2": 1.14}, "binding per atom, against free atoms": {"r²SCAN+rVV10": 2.36, "PBEsol": 2.49, "rev-vdW-DF2": 2.23}}, "agreement_on_the_sign": {"binding per atom, against lone adatoms": "all 3 methods agree"}, "changes_of_form": ["Of the flat structures that r²SCAN+rVV10 followed, 3 became heaped. So the one that is given may be barely stable, or a saddle."], "structures_in_r²SCAN+rVV10": {"surface_cell_ang": [[14.62, 0.0], [7.31, 12.66]], "flat": {"shape": "a line", "raised_atoms": 0, "distances_between_neighbours_ang": [2.62, 2.68], "each_atom's_nearest_in_the_slab_ang": ["S 2.70, S 2.71, S 2.72", "S 2.49, S 2.62", "S 2.57"], "heights_over_the_clean_slab's_highest_atom_but_H_ang": [1.67, 1.82, 2.09], "largest_move_of_a_slab_atom_but_H_ang": 0.22, "bader_charge_e": 0.14, "atoms'_Hirshfeld_moments_muB": [0.0, 0.3, 0.2], "moment_of_the_cell_muB": 1.0, "highest_filled_and_lowest_empty_level_on_the_mesh_from_the_vacuum_eV": [-5.49, -5.31], "binding_within_the_cluster_lifted_off_and_frozen_eV": 3.76, "binding_of_that_frozen_cluster_to_the_slab_eV": 1.79, "distance_to_its_periodic_image_ang": 9.9, "atoms_from_its_middle_ang": ["Au 2.07 -1.59 -0.19", "Au -2.03 1.68 -0.04", "Au -0.04 -0.09 0.23"], "nearest_slab_atoms_ang": ["S -1.31 0.27 -1.97", "S -3.09 3.38 -1.74", "S 2.29 0.41 -1.98", "S 3.97 -2.74 -1.74", "S 0.40 -2.86 -1.92"]}, "heaped": {"shape": "planar", "raised_atoms": 1, "distances_between_neighbours_ang": [2.56, 2.59, 2.92], "each_atom's_nearest_in_the_slab_ang": ["S 2.38", "S 2.32", "S 4.37"], "heights_over_the_clean_slab's_highest_atom_but_H_ang": [1.65, 1.87, 3.87], "largest_move_of_a_slab_atom_but_H_ang": 0.18, "bader_charge_e": 0.28, "atoms'_Hirshfeld_moments_muB": [0.0, 0.0, 0.0], "moment_of_the_cell_muB": 0.0, "work_function_eV": 4.77, "binding_within_the_cluster_lifted_off_and_frozen_eV": 3.95, "binding_of_that_frozen_cluster_to_the_slab_eV": 3.13, "distance_to_its_periodic_image_ang": 12.2, "atoms_from_its_middle_ang": ["Au 1.22 -0.70 -0.81", "Au -1.30 0.75 -0.59", "Au 0.08 -0.05 1.41"], "nearest_slab_atoms_ang": ["S -2.54 1.47 -2.42", "S 2.74 -1.57 -2.43", "S -0.78 -1.67 -2.56", "S 1.06 1.52 -2.56"]}}, "lone_adatom": {"binding_against_the_free_atom_eV": {"r²SCAN+rVV10": 1.53, "PBEsol": 1.88, "rev-vdW-DF2": 1.59}, "in_r²SCAN+rVV10": {"each_atom's_nearest_in_the_slab_ang": ["S 2.51, S 2.51, S 2.51"], "heights_over_the_clean_slab's_highest_atom_but_H_ang": [1.39], "largest_move_of_a_slab_atom_but_H_ang": 0.06, "bader_charge_e": 0.22, "atoms'_Hirshfeld_moments_muB": [0.1], "moment_of_the_cell_muB": 0.5, "work_function_eV": 5.1}}, "free_atom's_unpaired_electrons": {"r²SCAN+rVV10": 1.0, "PBEsol": 1.0, "rev-vdW-DF2": 1.0, "HSE06+D3(BJ)": 1.0}, "bulk_metal_cohesive_energy_eV": {"r²SCAN+rVV10": 3.82, "PBEsol": 3.73, "rev-vdW-DF2": 3.37}, "clean_slab_in_r²SCAN+rVV10": {"band_edges_from_the_vacuum_on_a_3x3_mesh_through_Gamma_eV": [-7.12, -5.16]}, "other_runs": "Those of the lone adatom, the clean slab and the other references are in this pair's record of two atoms, and each smaller cluster's in its own.", "notes_on_the_results": {"doubts": ["With 3 Au, a flat structure that was about 0.6 eV lower on the rough settings didn't keep that form as it was relaxed further. So the flat one that is left lies high, and the energies that would rest on it are left out.", "With 1 Au a reacted structure lies lower in r²SCAN+rVV10, so the intact ones that the energies use are only metastable."]}, "run_times": ["relaxations with a learned potential, and not DFT, 3 runs (51 atoms): 1 to 13 s each on one shared H100.", "search for a cluster's structures on the learned potential PET-MAD-S v1.6.0 (51 atoms): 177 s on 8 vCPUs (AMD EPYC).", "search for a cluster's structures on the learned potential PET-OMat-S v1.0.0 (51 atoms): 116 s on 8 vCPUs (Intel Xeon).", "r²SCAN+rVV10 points of a first look at a cluster (first steps chosen on PET-MAD-S v1.6.0, corrected to them), in the DFT code, 3 runs (51 atoms): 88 to 122 s each on 8 vCPUs (AMD EPYC, AMD EPYC 9755).", "r²SCAN+rVV10 points of a first look at a cluster (first steps chosen on PET-OMat-S v1.0.0, corrected to them), in the DFT code, 4 runs (51 atoms): 88 to 308 s each on 8 vCPUs (AMD EPYC, AMD EPYC 9755, Intel Xeon).", "r²SCAN+rVV10 points of a first look at a cluster, in the DFT code, 5 runs (51 atoms): 105 to 312 s each on 8 vCPUs (AMD EPYC 9755, Intel Xeon).", "r²SCAN+rVV10 points that relax a cluster (first steps chosen on PET-OMat-S v1.0.0, corrected to them), in the DFT code, 4 runs (51 atoms): 50 to 283 s each on 8 vCPUs (AMD EPYC, Intel Xeon).", "r²SCAN+rVV10 points that relax a cluster (first steps chosen on PET-MAD-S v1.6.0, corrected to them), in the DFT code (51 atoms): 260 s on 8 vCPUs (AMD EPYC).", "r²SCAN+rVV10 points that relax a cluster, in the DFT code, 2 runs (51 atoms): 134 to 157 s each on 8 vCPUs (AMD EPYC, Intel Xeon).", "r²SCAN+rVV10 points that relax a cluster, with the search for lower states (first steps chosen on PET-OMat-S v1.0.0, corrected to them), in the DFT code, 3 runs (51 atoms): 266 to 598 s each on 16 vCPUs (AMD EPYC, Intel Xeon).", "PBEsol points that relax a cluster, with the search for lower states (first steps chosen on PET-OMat-S v1.0.0, corrected to them), in the DFT code, 2 runs (51 atoms): 175 to 190 s each on 16 vCPUs (AMD EPYC, Intel Xeon).", "rev-vdW-DF2 points that relax a cluster, with the search for lower states (first steps chosen on PET-OMat-S v1.0.0, corrected to them), in the DFT code, 2 runs (51 atoms): 202 to 270 s each on 16 vCPUs (AMD EPYC, Intel Xeon).", "r²SCAN+rVV10 single points of a cluster lifted off its slab, with the search for lower states, in the DFT code, 2 runs (3 atoms): 39 to 99 s each on 8 vCPUs (AMD EPYC, Intel Xeon)."]}